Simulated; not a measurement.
{"material": "I23 Bi₁₂SiO₂₀(110) on Pmc2₁ ScAlN₂(110) [wurtzite (10-10)]", "family": "junctions of semiconductors and insulators", "design": {"substrate": "ScAlN2", "film": "Bi12SiO20", "fit": 1}, "method": "One abrupt interface between two stoichiometric slabs in vacuum, at 0 K, with the film strained to the substrate. Indices are on the axes of each space group's standard setting. Each crystal was relaxed beforehand in r²SCAN+rVV10 in VASP. The learned potential PET-MAD ranked its faces and endings, and with D3 chose the arrangement, and but for magnetic metals and some other magnets set the film's thinning and inner displacements and each slab's far face, which DFT holds as they are. r²SCAN+rVV10 in our DFT code (PAW, 480 eV, dipole correction) relaxed up to 6 Å on each side of the interface, and the same atoms of each slab alone, for up to three pairs of endings. The values are those of the pair with the highest work of separation less the cost of its two cuts, which is the potential's less what the bare slabs gain in DFT. Band edges are those of the unstrained bulk crystals in HSE06, plus any spin–orbit shift, lined up by the atoms' potentials in each slab's middle, and followed to the interface along any field there. The spin–orbit shifts of Bi₁₂SiO₂₀ are HSE06's own, on that build. They're how far the whole zone's edges move, against the mean potential, when the coupling is turned on.", "check_against_measurements": {"summary": "The valence offsets were compared with published measurements on 103 pairs, whatever face was measured, and the conduction offsets on 40, many of them derived from measured gaps. They were 0.91 and 0.93 eV off (root mean square). Half of the valence offsets were within 0.38 eV, but 19 missed by over 1 eV, and the worst by 3.9 eV. Sorted afterwards, those with a face that is said to be made neutral by a partly filled plane, or with a warning of a field, did no better than predicting no change, and those with a gap of over 6 eV were about 1.2 eV off. The work and the dipole are unchecked. About a fifth of the library was added after this comparison: most of its magnets, ordered alloys and semimetals, every crystal of over 24 atoms, and those with Pr, Nd or a noble gas.", "properties": {"valence offset": {"bar": "missed, with a mean error in a change of 0.92 eV, against a bar of 0.35 and 1.76 for predicting no change", "least_change_taken_as_resolved": "0.95 eV"}, "conduction offset": {"bar": "missed, with a mean error in a change of 0.70 eV, against a bar of 0.35 and 1.42 for predicting no change", "least_change_taken_as_resolved": "0.95 eV"}}}, "warnings": ["ScAlN₂ is a small ordered cell, which stands for a crystal whose mixed atoms are usually disordered. Its gap and band edges may differ from a random one's by a few tenths of an eV.", "Only those faces of Bi₁₂SiO₂₀ that have small cells were tried, so it may have one of lower energy.", "Nothing tests how far the two crystals would react in time, or whether this interface could be grown. Other faces, endings or oxygen contents can give very different values."], "caution": "Some of these results are doubtful; see the notes after them.", "substrate": {"formula": "ScAlN2", "space_group": "Pmc2_1", "lattice_lengths_A": [3.322, 5.916, 4.934], "face": "(110)", "cells_in_the_ending": 1, "outer_planes_before_relaxing": "ScAlN₂, ScAlN₂ at 1.0 Å, ScAlN₂ at 3.0 Å", "on_the_relaxed_bare_face": "each element's outermost atom lies at a depth of 0.0 Å for Sc, 0.1 Å for N and 0.5 Å for Al", "hse06_gap_eV": 4.21, "r2scan_rvv10_gap_without_spin_orbit_coupling_eV": 3.37, "spin_orbit_coupling_included": false, "bare_ionisation_energy_eV": 5.17, "bare_electron_affinity_eV": 0.96}, "film": {"formula": "Bi12SiO20", "space_group": "I23", "lattice_lengths_A": [10.07, 10.07, 10.07], "face": "(110)", "cells_in_the_ending": 1, "outer_planes_before_relaxing": "Bi, O₄ at 0.9 Å, Bi₂ at 1.3 Å, O₂ at 1.9 Å (the cut goes through a plane of Bi₂, and leaves it partly filled, with Bi)", "on_the_relaxed_bare_face": "each element's outermost atom lies at a depth of 0.0 Å for Bi, 0.2 Å for O and 3.6 Å for Si", "note": "The lattice lengths are the unstrained crystal's, and the bare levels the strained film's.", "hse06_gap_eV": 3.2, "r2scan_rvv10_gap_without_spin_orbit_coupling_eV": 2.82, "spin_orbit_coupling_included": true, "bare_ionisation_energy_eV": 6.11, "bare_electron_affinity_eV": 2.91}, "fit": "1 cell of Bi₁₂SiO₂₀(110) on 2 of ScAlN₂(110), with [1-1-1] along [1-11], in 66.9 Å² and 211 atoms; the film is strained by −2.0% and −4.7% in the plane and +3.4% along its normal", "values": {"valence_offset_eV": -0.63, "conduction_offset_eV": -1.64, "work_of_separation_J_per_m2": 2.06, "shortest_distance_across_A": 1.82, "interface_dipole_eV": 0.3, "alignment": "staggered (type II), with the lower conduction edge in Bi₁₂SiO₂₀ and the higher valence edge in ScAlN₂"}, "standard_errors": {}, "definitions": {"valence_offset_eV": "The film's valence edge less the substrate's.", "conduction_offset_eV": "The film's conduction edge less the substrate's.", "work_of_separation_J_per_m2": "The energy to part the interface into two relaxed slabs, with the film still strained.", "shortest_distance_across_A": "The shortest distance between an atom of the substrate and one of the film.", "interface_dipole_eV": "How far joining raises the film's levels against the substrate's, from where a common vacuum level puts them."}, "search": ["the learned potential PET-MAD, with D3's dispersion, relaxed 32 placings, and has a work of separation of 2.12 J/m² for this one", "ScAlN₂ ends, before relaxing and in one cell of its face, in ScAlN₂, ScAlN₂ at 1.0 Å, ScAlN₂ at 3.0 Å", "Bi₁₂SiO₂₀ ends, before relaxing and in one cell of its face, in Bi, O₄ at 0.9 Å, Bi₂ at 1.3 Å, O₂ at 1.9 Å (the cut goes through a plane of Bi₂, and leaves it partly filled, with Bi)", "ScAlN₂'s indices are on its ordered cell's axes, and its (110) is the (10-10) face of its parent wurtzite", "Bi₁₂SiO₂₀ is chiral, and the search may have laid it in either hand"], "other_endings": [], "bonding": "shortest distance across 1.82 Å (O–Al, the film's atom first); contacts within 1.17 times their covalent radii and 0.7 Å of both atoms' shortest: O–Al 3.0 per nm² at 1.82–1.83 Å, O–Sc 3.0 per nm² at 2.04–2.17 Å, Bi–N 3.0 per nm² at 2.13–2.22 Å", "structure": {"cell_A": [[4.934, 6.784, 0.0], [-4.934, 6.784, 0.0], [0.0, 0.0, 56.0]], "symbols": "N Sc Al N N Al Sc N N Sc Al N N Al Sc N N Sc Al N N Al Sc N N Sc Al N N Al Sc N N Sc Al N N Al Sc N N Sc Al N N Al Sc N N Sc Al N N Al Sc N N Sc Al N N Al Sc N N Sc Al N N Al Sc N N Sc Al N N Al Sc N N Sc Al N N Al Sc N N Sc Al N N Al Sc N N Sc Al N N Al Sc N N Sc Al N N Al Sc N Bi O O O O Bi Bi O O O Bi Bi Bi O Si O O O O O Bi Bi Bi O O O Bi Bi O O O O Bi Bi O O O O Bi Bi O O O Bi Bi Bi O Si O O O O O Bi Bi Bi O O O Bi Bi O O O O Bi Bi O O O O Bi Bi O O O Bi Bi Bi O Si O O O O O Bi Bi Bi O O O Bi Bi O O O O Bi", "substrate_atoms": 112, "positions_from_the_learned_potential_A": [[-0.44, 11.51, 7.24], [2.52, 4.68, 7.08], [-2.27, 8.01, 7.56], [-0.53, 7.91, 7.2], [1.93, 6.41, 8.01], [0.04, 6.36, 8.05], [-0.01, 9.66, 8.07], [-2.77, 9.68, 8.18], [4.61, 6.38, 10.01], [2.46, 6.29, 10.04], [-2.37, 9.66, 10.09], [-0.5, 9.54, 10.1], [-2.96, 8.08, 10.9], [0.08, 1.21, 10.97], [-0.01, 11.3, 11.02], [2.16, 4.48, 11.06], [-0.31, 8.01, 12.88], [-2.47, 7.97, 12.9], [2.56, 4.5, 12.95], [-0.5, 11.18, 13.0], [1.97, 2.95, 13.81], [0.09, 2.85, 13.87], [-0.0, 12.94, 13.92], [2.16, 6.12, 13.94], [-0.31, 9.64, 15.77], [-2.47, 9.59, 15.8], [2.56, 6.12, 15.84], [-0.5, 12.8, 15.9], [1.97, 4.58, 16.71], [0.09, 4.47, 16.77], [-0.0, 7.78, 16.81], [-2.77, 7.74, 16.84], [-0.31, 11.26, 18.67], [2.46, 4.44, 18.69], [-2.38, 7.75, 18.74], [-0.5, 7.64, 18.8], [1.97, 6.2, 19.61], [0.09, 6.1, 19.66], [-0.0, 9.41, 19.71], [-2.77, 9.37, 19.73], [-0.31, 12.91, 21.57], [2.46, 6.09, 21.59], [-2.37, 9.37, 21.63], [-0.49, 9.3, 21.7], [-2.97, 7.86, 22.53], [0.09, 0.97, 22.57], [-0.02, 11.09, 22.61], [2.15, 4.21, 22.57], [-0.37, 7.71, 24.39], [-2.55, 7.71, 24.56], [2.47, 4.3, 24.45], [-0.58, 10.97, 24.64], [1.97, 2.78, 25.55], [0.08, 2.66, 25.41], [0.04, 12.73, 25.61], [2.0, 5.85, 25.34], [-0.44, 4.73, 7.24], [-2.42, 4.68, 7.08], [2.67, 8.01, 7.56], [-0.53, 1.12, 7.2], [-3.0, 6.41, 8.01], [0.04, 13.14, 8.05], [-0.01, 2.88, 8.07], [2.16, 9.68, 8.18], [-0.33, 6.38, 10.01], [-2.48, 6.29, 10.04], [2.57, 9.66, 10.09], [-0.5, 2.75, 10.1], [1.97, 8.08, 10.9], [0.08, 7.99, 10.97], [-0.01, 4.52, 11.02], [-2.78, 4.48, 11.06], [-0.31, 1.23, 12.88], [2.46, 7.97, 12.9], [-2.38, 4.5, 12.95], [-0.5, 4.39, 13.0], [1.97, 9.74, 13.81], [0.09, 9.63, 13.87], [-0.0, 6.16, 13.92], [-2.77, 6.12, 13.94], [-0.31, 2.85, 15.77], [2.46, 9.59, 15.8], [-2.38, 6.12, 15.84], [-0.5, 6.02, 15.9], [-2.96, 4.58, 16.71], [0.09, 11.26, 16.77], [-0.0, 1.0, 16.81], [2.16, 7.74, 16.84], [-0.31, 4.48, 18.67], [-2.47, 4.44, 18.69], [2.56, 7.75, 18.74], [-0.5, 0.86, 18.8], [-2.96, 6.2, 19.61], [0.09, 12.88, 19.66], [-0.0, 2.63, 19.71], [2.16, 9.37, 19.73], [-0.31, 6.12, 21.54], [-2.48, 6.1, 21.59], [2.55, 9.38, 21.63], [-0.5, 2.51, 21.7], [1.98, 7.84, 22.52], [0.09, 7.72, 22.54], [0.0, 4.3, 22.58], [-2.79, 4.23, 22.54], [-0.25, 1.0, 24.51], [2.51, 7.65, 24.52], [-2.37, 4.32, 24.38], [-0.49, 4.23, 24.58], [1.95, 9.53, 25.22], [0.09, 9.32, 25.18], [-0.04, 6.0, 25.6], [-2.86, 5.84, 25.33], [2.35, 7.89, 48.92], [-0.44, 1.85, 48.7], [2.08, 9.85, 48.33], [-0.63, 11.67, 48.05], [-0.25, 4.89, 48.02], [-4.58, 6.84, 47.69], [-1.2, 6.73, 47.55], [0.68, 7.59, 47.53], [3.26, 7.19, 47.04], [-1.97, 9.01, 46.68], [-1.09, 3.3, 47.05], [0.19, 10.2, 46.81], [2.17, 5.3, 46.41], [-2.98, 4.78, 46.32], [-2.93, 8.91, 45.38], [-0.95, 11.57, 45.32], [-0.93, 6.3, 45.46], [-3.95, 7.61, 45.61], [1.09, 3.47, 45.21], [1.88, 6.29, 44.52], [-2.79, 5.56, 44.4], [0.21, 7.72, 44.18], [3.74, 7.9, 43.98], [-2.08, 8.7, 44.0], [-1.59, 3.88, 43.69], [0.71, 10.48, 43.47], [-1.23, 11.2, 43.2], [0.32, 4.25, 42.93], [4.57, 6.35, 42.81], [-0.53, 6.56, 42.6], [2.15, 8.08, 42.51], [0.07, 2.14, 42.47], [-3.07, 7.86, 41.74], [1.87, 9.99, 41.69], [0.08, 8.95, 40.97], [2.16, 3.0, 40.94], [-0.53, 4.54, 40.83], [-0.38, 11.51, 40.64], [0.31, 6.82, 40.5], [3.7, 6.68, 40.23], [-4.24, 7.41, 39.95], [-1.6, 7.22, 39.75], [2.93, 8.99, 39.39], [-1.16, 9.96, 39.47], [0.2, 3.37, 39.26], [-2.81, 5.47, 39.04], [1.9, 4.78, 38.94], [2.0, 8.93, 38.03], [-0.95, 4.81, 38.02], [3.99, 6.27, 38.06], [1.01, 7.63, 38.12], [1.09, 10.29, 37.93], [-3.03, 6.29, 37.13], [2.14, 5.62, 37.04], [0.22, 0.94, 36.8], [-1.16, 7.9, 36.62], [2.93, 8.82, 36.68], [-1.6, 10.67, 36.32], [0.7, 3.68, 36.12], [-1.23, 4.42, 35.84], [0.32, 11.04, 35.57], [-0.37, 6.35, 35.45], [4.4, 6.56, 35.24], [-2.79, 8.08, 35.15], [0.07, 8.92, 35.11], [1.86, 7.86, 34.38], [1.87, 3.21, 34.33], [0.08, 2.16, 33.61], [2.16, 9.78, 33.58], [-0.53, 11.32, 33.47], [-0.38, 4.73, 33.27], [-4.63, 6.82, 33.14], [-1.23, 6.68, 32.87], [0.71, 7.39, 32.59], [3.34, 7.25, 32.36], [-1.87, 9.13, 31.9], [-1.19, 3.15, 32.12], [0.21, 10.25, 31.83], [2.22, 5.49, 31.72], [-3.0, 4.93, 31.69], [-2.89, 8.96, 30.64], [-0.84, 11.81, 30.66], [-0.97, 6.42, 30.61], [-3.76, 7.6, 30.86], [1.04, 3.46, 30.7], [1.82, 6.22, 29.74], [-2.81, 5.78, 29.8], [0.17, 7.7, 29.03], [3.75, 7.05, 29.04], [-2.19, 8.87, 29.15], [-1.6, 3.86, 29.5], [-0.22, 9.18, 26.98], [-1.92, 10.4, 27.34], [0.24, 4.2, 28.68], [-0.52, 12.54, 27.56], [-0.43, 6.15, 27.73], [2.15, 7.99, 27.88], [-0.58, 2.78, 27.11], [2.17, 10.04, 27.29]], "relaxed_positions_A": [[-0.44, 11.51, 7.24], [2.52, 4.68, 7.08], [-2.27, 8.01, 7.56], [-0.53, 7.91, 7.2], [1.93, 6.41, 8.01], [0.04, 6.36, 8.05], [-0.01, 9.66, 8.07], [-2.77, 9.68, 8.18], [4.61, 6.38, 10.01], [2.46, 6.29, 10.04], [-2.37, 9.66, 10.09], [-0.5, 9.54, 10.1], [-2.96, 8.08, 10.9], [0.08, 1.21, 10.97], [-0.01, 11.3, 11.02], [2.16, 4.48, 11.06], [-0.31, 8.01, 12.88], [-2.47, 7.97, 12.9], [2.56, 4.5, 12.95], [-0.5, 11.18, 13.0], [1.97, 2.95, 13.81], [0.09, 2.85, 13.87], [-0.0, 12.94, 13.92], [2.16, 6.12, 13.94], [-0.31, 9.64, 15.77], [-2.47, 9.59, 15.8], [2.56, 6.12, 15.84], [-0.5, 12.8, 15.9], [1.97, 4.58, 16.71], [0.09, 4.47, 16.77], [-0.0, 7.78, 16.81], [-2.77, 7.74, 16.84], [-0.31, 11.26, 18.67], [2.46, 4.44, 18.69], [-2.38, 7.75, 18.74], [-0.5, 7.64, 18.8], [1.97, 6.2, 19.61], [0.09, 6.1, 19.66], [-0.0, 9.41, 19.71], [-2.77, 9.37, 19.73], [-0.31, 12.91, 21.58], [2.46, 6.08, 21.59], [-2.37, 9.37, 21.63], [-0.48, 9.3, 21.7], [-2.96, 7.86, 22.53], [0.1, 0.97, 22.57], [-0.02, 11.08, 22.62], [2.15, 4.2, 22.57], [-0.37, 7.71, 24.39], [-2.54, 7.72, 24.55], [2.47, 4.3, 24.45], [-0.58, 10.96, 24.65], [1.96, 2.79, 25.56], [0.08, 2.66, 25.41], [0.04, 12.73, 25.61], [2.0, 5.85, 25.33], [-0.44, 4.73, 7.24], [-2.42, 4.68, 7.08], [2.67, 8.01, 7.56], [-0.53, 1.12, 7.2], [-3.0, 6.41, 8.01], [0.04, 13.14, 8.05], [-0.01, 2.88, 8.07], [2.16, 9.68, 8.18], [-0.33, 6.38, 10.01], [-2.48, 6.29, 10.04], [2.57, 9.66, 10.09], [-0.5, 2.75, 10.1], [1.97, 8.08, 10.9], [0.08, 7.99, 10.97], [-0.01, 4.52, 11.02], [-2.78, 4.48, 11.06], [-0.31, 1.23, 12.88], [2.46, 7.97, 12.9], [-2.38, 4.5, 12.95], [-0.5, 4.39, 13.0], [1.97, 9.74, 13.81], [0.09, 9.63, 13.87], [-0.0, 6.16, 13.92], [-2.77, 6.12, 13.94], [-0.31, 2.85, 15.77], [2.46, 9.59, 15.8], [-2.38, 6.12, 15.84], [-0.5, 6.02, 15.9], [-2.96, 4.58, 16.71], [0.09, 11.26, 16.77], [-0.0, 1.0, 16.81], [2.16, 7.74, 16.84], [-0.31, 4.48, 18.67], [-2.47, 4.44, 18.69], [2.56, 7.75, 18.74], [-0.5, 0.86, 18.8], [-2.96, 6.2, 19.61], [0.09, 12.88, 19.66], [-0.0, 2.63, 19.71], [2.16, 9.37, 19.73], [-0.32, 6.12, 21.55], [-2.48, 6.1, 21.59], [2.55, 9.37, 21.62], [-0.5, 2.51, 21.7], [1.98, 7.83, 22.52], [0.09, 7.72, 22.53], [0.0, 4.29, 22.58], [-2.8, 4.22, 22.53], [-0.26, 1.0, 24.51], [2.5, 7.66, 24.52], [-2.37, 4.31, 24.38], [-0.49, 4.22, 24.58], [1.94, 9.53, 25.23], [0.09, 9.31, 25.19], [-0.04, 6.0, 25.6], [-2.86, 5.84, 25.31], [2.35, 7.88, 48.91], [-0.44, 1.84, 48.7], [2.08, 9.84, 48.32], [-0.62, 11.66, 48.05], [-0.24, 4.88, 48.02], [-4.57, 6.83, 47.69], [-1.19, 6.72, 47.55], [0.68, 7.58, 47.53], [3.27, 7.18, 47.03], [-1.96, 9.0, 46.68], [-1.09, 3.29, 47.04], [0.2, 10.19, 46.81], [2.18, 5.29, 46.41], [-2.97, 4.77, 46.32], [-2.92, 8.9, 45.38], [-0.94, 11.56, 45.31], [-0.92, 6.29, 45.46], [-3.95, 7.6, 45.6], [1.1, 3.46, 45.21], [1.89, 6.28, 44.51], [-2.78, 5.55, 44.39], [0.22, 7.71, 44.17], [3.74, 7.89, 43.97], [-2.07, 8.69, 43.99], [-1.58, 3.87, 43.69], [0.72, 10.47, 43.46], [-1.22, 11.19, 43.19], [0.32, 4.24, 42.93], [4.57, 6.34, 42.81], [-0.53, 6.55, 42.59], [2.15, 8.07, 42.5], [0.08, 2.13, 42.46], [-3.06, 7.85, 41.74], [1.88, 9.98, 41.69], [0.08, 8.94, 40.97], [2.17, 2.99, 40.93], [-0.52, 4.53, 40.83], [-0.37, 11.5, 40.63], [0.31, 6.81, 40.5], [3.71, 6.67, 40.22], [-4.23, 7.4, 39.94], [-1.59, 7.21, 39.75], [2.93, 8.98, 39.38], [-1.16, 9.95, 39.46], [0.21, 3.36, 39.25], [-2.8, 5.46, 39.03], [1.91, 4.77, 38.93], [2.01, 8.92, 38.03], [-0.94, 4.8, 38.01], [3.99, 6.26, 38.06], [1.02, 7.62, 38.12], [1.09, 10.28, 37.93], [-3.02, 6.28, 37.12], [2.15, 5.61, 37.03], [0.22, 0.93, 36.8], [-1.15, 7.89, 36.62], [2.93, 8.81, 36.67], [-1.59, 10.66, 36.31], [0.7, 3.67, 36.12], [-1.22, 4.41, 35.83], [0.32, 11.03, 35.56], [-0.36, 6.34, 35.45], [4.41, 6.55, 35.23], [-2.78, 8.07, 35.14], [0.08, 8.91, 35.1], [1.87, 7.85, 34.38], [1.88, 3.2, 34.33], [0.08, 2.15, 33.61], [2.17, 9.77, 33.57], [-0.52, 11.31, 33.47], [-0.37, 4.72, 33.27], [-4.62, 6.81, 33.14], [-1.23, 6.67, 32.86], [0.71, 7.38, 32.59], [3.34, 7.25, 32.38], [-1.86, 9.14, 31.91], [-1.18, 3.14, 32.1], [0.22, 10.24, 31.83], [2.24, 5.48, 31.71], [-2.98, 4.92, 31.7], [-2.88, 8.95, 30.65], [-0.81, 11.81, 30.67], [-0.97, 6.42, 30.62], [-3.75, 7.59, 30.9], [1.04, 3.46, 30.7], [1.83, 6.23, 29.75], [-2.81, 5.78, 29.81], [0.15, 7.71, 29.02], [3.74, 7.07, 29.02], [-2.19, 8.84, 29.16], [-1.6, 3.87, 29.49], [-0.23, 9.17, 26.99], [-1.92, 10.4, 27.33], [0.24, 4.2, 28.67], [-0.51, 12.55, 27.56], [-0.44, 6.15, 27.73], [2.13, 8.0, 27.88], [-0.6, 2.79, 27.1], [2.16, 10.04, 27.29]], "largest_force_eV_per_A": 0.065}, "notes_on_the_results": {"warnings": ["Bi₁₂SiO₂₀'s bare levels, and so the dipole, are those of its partly filled plane, and may be far from a real surface's. So may the line-up, where the crystals hardly bond.", "The joined cell has rearranged, moving an atom of O in Bi₁₂SiO₂₀ by 2.4 Å, and another search could end elsewhere.", "The comparison with measurements had no search of the whole zone, and took every spin–orbit shift from r²SCAN, so it doesn't test how the edges of Bi₁₂SiO₂₀ are found here."]}, "run_times": ["structure search with the learned potential PET-MAD and D3 (211 atoms): 791 s on 16 vCPUs (AMD EPYC).", "r²SCAN+rVV10 potentials and edges of a bulk crystal in our DFT code, 2 runs (8 to 33 atoms): 4 to 11 s each on 16 vCPUs (AMD EPYC).", "HSE06 band edges of a bulk crystal in our DFT code (8 atoms): 5 s on 16 vCPUs (AMD EPYC).", "HSE06 band edges of a bulk crystal in our DFT code (33 atoms): 18 s on 60 vCPUs (AMD EPYC).", "r²SCAN+rVV10 relaxation of a slab in our DFT code, 3 runs (99 to 211 atoms): 57 to 224 s each on 16 vCPUs (Intel Xeon).", "r²SCAN+rVV10 single point of a slab in our DFT code (211 atoms): 305 s on 60 vCPUs (Intel Xeon).", "r²SCAN+rVV10 single point of a slab in our DFT code, 2 runs (99 to 112 atoms): 62 to 167 s each on 16 vCPUs (AMD EPYC, Intel Xeon).", "HSE06 band edges of ScAlN₂, at listed points and over the zone, in our DFT code (8 atoms): 7 s on 16 vCPUs (Intel Xeon).", "HSE06 band edges of Bi₁₂SiO₂₀, at listed points and over the zone, in our DFT code (33 atoms): 38 s on 16 vCPUs (AMD EPYC).", "HSE06 band edges of Bi₁₂SiO₂₀ over the zone, without and with spin–orbit coupling, each started from r²SCAN, in our DFT code (33 atoms): 369 s on 16 vCPUs (Intel Xeon)."]}